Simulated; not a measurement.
{"reaction": "Rh(hfac)(CO)2 + Si2H6 → Rh(SiH3)(CO)2 + SiH3OC(CF3)(CHC(CF3)(O))", "what": "Silylation in the gas: hfac on Rh changes places with SiH3 on the Si of Si2H6.", "abbreviations": {"hfac": "hexafluoroacetylacetonate, C5HO2F6"}, "about": "One reaction of two uncharged molecules in the gas. The first is a precursor for atomic layer or chemical vapour deposition, a fragment of one or the product of its earlier exchanges, and the other a co-reactant, etchant, by-product or radical that it may meet. Such reactions run where doses overlap, and are only analogues of those on a surface. The reaction was listed by rule, so the same pair may react faster in another way, and its molecules may never have been made. Each is taken as a monomer, though some, such as BH3 and many of Al's, dimerise. Formulas show which atoms are joined, and no multiple bonds.", "method": {"program": "PySCF 2.15.1, in Gaussian basis sets with density fitting. Elements beyond Kr have scalar-relativistic core potentials, and lighter ones no relativity.", "search": "The learned potential OrbMol-v2 searched each molecule's shapes, conformers and spins. It sought the path from random guesses with the bonds half made, and by drawing the free molecules together, and followed each saddle down on both sides. Isomers of one complex are taken to interconvert freely.", "structures": "The lowest few forms of each molecule and the lowest path's saddles were relaxed in ωB97X-D3(BJ), in def2-TZVP with def2-SVP on C and H. So were that path's intermediates, and the reactants' complex and the deepest one where the potential binds them by over 34 kJ/mol, in one whole spin. That functional also gave the harmonic vibrations (by finite differences), the dipoles, the Mayer bond orders and the Hirshfeld charges, whose free atoms are spherical, spin-restricted Hartree–Fock ones.", "energies": "Single points on those structures in def2-TZVPD, with no counterpoise correction. ωB97M-V is the main method, and each molecule has the spin that is lowest in it. Open shells are unrestricted, and so is a singlet saddle, pair's complex or molecule with a partly filled d shell, where ωB97X-D3(BJ) finds that lower. Those states were tested for stability only in that functional, from which the others start. The d⁰ molecules of Cr, Ru and Os were tested too, unless a doubt says otherwise, but are taken as open shells only where all four functionals prefer that by 8 kJ/mol or more, since exact exchange favours it. Other singlet molecules are restricted and untested. r²SCAN has no exact exchange, and usually puts barriers too low. Spin–orbit coupling is left out, but for the levels of free O, OH and halogen atoms, which are from separate first-order PBE0 runs in our DFT code.", "thermal_terms": "Ideal gases at 1 bar, of rigid rotors with unscaled harmonic vibrations, each in one conformer. The entropy of modes under about 100 cm⁻¹ is damped by Grimme's formula. All the methods share these terms.", "rates": "Transition-state theory from the free reactants over each saddle, with Eckart's tunnelling. That is in series with their meeting, as hard spheres 5 Å across, and with the products' parting, by detailed balance with such a meeting (or for a single product, with its falling apart at kT/h). They're forward rates, in the limit of high pressure, with any complex in a steady state. An error of 10 kJ/mol changes one eightfold at 300 °C. The shared entropies' error can be tenfold too, and isn't in the spread."}, "known_errors": ["Against measurements on small molecules, ωB97M-V missed three of our five marks. Its reaction enthalpies are off by 7 kJ/mol on average (8%) in 27 cases with no transition metal, which passed, and by 20 (24%) in 14 with one, which missed. Its 16 rates of abstraction are off threefold on average, which passed. Its 12 other rates are off twentyfold, and their changes between like cases by 106%, which missed. The worst are its only two of transition metals: Ti(NMe2)4 with NH3 is ten million times too slow, for no known reason, and Fe(CO)4 with H2, which changes spin, 20,000 times too fast. Its 20 activation energies are off by 7 kJ/mol (42%), which missed. In that order CCSD(T), which lacks that Ti case, is off by 6%, 16%, elevenfold, eightfold and 21%. Four more cases have no calculated rate. Nearly all the rates are of silanes and germanes, and none is of Mo, W, Ru, Rh or Ir, nor of an exchange between centres, a silylation, an addition to an oxo or a transfer of O.", "In 47 random cases with a rate, most of them small, a separate search from other random starts gave one over ten times higher in 1 (2%), by 300,000 times, and over ten times lower in 2.", "DFT refines only the potential's lowest saddle for a stage, unless that fails. "], "molecules": {"Rh(hfac)(CO)2": {"spin": "singlet", "reacting_bonds": ["Rh–O 2.05 Å, order 0.37; summed over that group's 2 donor atoms, 0.74"], "charges_e": ["Rh +0.25"], "dipole_D": 1.22, "symmetry_number": 2}, "Si2H6": {"spin": "singlet", "reacting_bonds": ["Si–Si 2.33 Å, order 0.95"], "charges_e": ["Si +0.20"], "dipole_D": 0.0, "symmetry_number": 6}, "Rh(SiH3)(CO)2": {"spin": "singlet", "reacting_bonds": ["Rh–Si 2.29 Å, order 1.06"], "charges_e": ["Rh +0.07"], "dipole_D": 2.26, "symmetry_number": 2}, "SiH3OC(CF3)(CHC(CF3)(O))": {"spin": "singlet", "reacting_bonds": ["Si–O 1.69 Å, order 0.90; summed over that group's 2 donor atoms, 0.99"], "charges_e": ["Si +0.40"], "dipole_D": 0.9, "symmetry_number": 1}}, "reaction_enthalpy_at_298_K_kJ_mol": {"ωB97M-V": 53.4, "PW6B95-D3(BJ)": 55.5, "PBE0-D3(BJ)": 68.6, "r²SCAN-D4": 81.6, "range": "28.2 kJ/mol, 44% of their mean size", "signs": "agree"}, "of_which_zero_point_kJ_mol": 1.5, "reaction_entropy_at_298_K_J_mol_K": 47.0, "ωB97M-V_reaction_free_energy_at_1_bar_kJ_mol": {"100 °C": 36.2, "200 °C": 32.0, "300 °C": 27.9, "400 °C": 23.9}, "paths": [{"whole_spin": "singlet", "tries": 216, "path": "The lowest that one search found. A lower one may exist.", "another_search": "Those tries were in two searches, of which the other gave a path that DFT didn't confirm whole.", "stages": [{"saddle_between": "the reactants' complex and an intermediate that of the reacting bonds has only the old Rh–O and the new Rh–Si, by descents in DFT", "imaginary_mode_cm-1": "223i", "enthalpy_over_the_free_reactants_at_298_K_kJ_mol": {"ωB97M-V": 65.9, "PW6B95-D3(BJ)": 66.6, "PBE0-D3(BJ)": 65.3, "r²SCAN-D4": 61.6, "range": "5.0 kJ/mol, 8% of their mean size", "signs": "agree"}, "of_which_zero_point_kJ_mol": 4.1, "entropy_at_298_K_J_mol_K": -168.1, "parting": ["Rh–O 2.06 Å, order 0.37; summed over that group's 2 donor atoms, 0.69", "Si–Si 2.44 Å, order 0.74"], "forming": ["Rh–Si 2.63 Å, order 0.40", "Si–O 2.93 Å, order 0.00"], "other_bonds_between_the_two": ["Rh–Si 2.79 Å, order 0.32"], "charge_on_the_first_reactants_atoms_e": 0.09, "structure_Å": "Rh 0.00 0.00 0.00; C 0.50 0.30 -1.77; O 0.80 0.45 -2.85; C 0.09 1.86 0.34; O 0.09 2.97 0.57; O 1.15 -1.85 0.12; C 1.29 -2.53 1.15; C 0.71 -2.33 2.42; H 0.93 -3.05 3.21; C -0.13 -1.26 2.71; O -0.50 -0.30 1.98; C -0.72 -1.14 4.14; F -2.06 -1.14 4.08; F -0.32 0.01 4.70; F -0.34 -2.14 4.94; C 2.22 -3.75 0.95; F 1.67 -4.60 0.07; F 2.44 -4.43 2.09; F 3.40 -3.35 0.47; Si -1.57 -2.09 -0.96; H -1.53 -3.02 0.19; H -0.42 -2.32 -1.87; H -2.78 -2.39 -1.78; Si -2.60 0.04 -0.37; H -2.84 0.74 -1.66; H -2.55 1.03 0.73; H -3.82 -0.76 -0.06"}, {"saddle_between": "an intermediate that of the reacting bonds has only the old Rh–O and the new Rh–Si and the products' complex, by descents in DFT", "imaginary_mode_cm-1": "158i", "enthalpy_over_the_free_reactants_at_298_K_kJ_mol": {"ωB97M-V": 76.3, "PW6B95-D3(BJ)": 79.2, "PBE0-D3(BJ)": 91.8, "r²SCAN-D4": 94.0, "range": "17.7 kJ/mol, 21% of their mean size", "signs": "agree"}, "of_which_zero_point_kJ_mol": 4.5, "entropy_at_298_K_J_mol_K": -166.7, "parting": ["Rh–O 2.09 Å, order 0.21; summed over that group's 2 donor atoms, 0.26", "Si–Si 2.99 Å, order 0.15"], "forming": ["Rh–Si 2.35 Å, order 0.81", "Si–O 2.05 Å, order 0.40; summed over that group's 2 donor atoms, 0.46"], "other_bonds_between_the_two": ["Rh–Si 2.41 Å, order 0.65"], "charge_on_the_first_reactants_atoms_e": 0.07, "structure_Å": "Rh 0.00 0.00 0.00; C -0.03 -1.94 0.81; O 0.03 -2.95 1.30; C 1.13 0.73 1.25; O 1.79 1.20 2.05; O -2.53 -0.86 1.50; C -3.21 -1.65 0.86; C -3.24 -1.82 -0.58; H -3.90 -2.59 -0.98; C -2.48 -1.14 -1.48; O -1.64 -0.15 -1.29; C -2.57 -1.48 -2.97; F -2.95 -0.41 -3.68; F -3.45 -2.47 -3.22; F -1.37 -1.88 -3.42; C -4.11 -2.64 1.65; F -3.67 -3.90 1.46; F -4.11 -2.38 2.95; F -5.38 -2.58 1.20; Si 0.75 1.88 -1.20; H 0.64 3.22 -0.55; H 0.10 1.91 -2.53; H 2.21 1.62 -1.40; Si -1.95 1.41 0.00; H -3.38 1.02 0.00; H -1.79 2.46 -1.03; H -1.71 2.01 1.35"}], "lowest_complexes_found": [{"what": "an intermediate that of the reacting bonds has only the old Rh–O and the new Rh–Si", "enthalpy_over_the_free_reactants_at_298_K_kJ_mol": {"ωB97M-V": -48.1, "PW6B95-D3(BJ)": -31.1, "PBE0-D3(BJ)": -33.1, "r²SCAN-D4": -41.9, "range": "17.0 kJ/mol, 44% of their mean size", "signs": "agree"}, "entropy_at_298_K_J_mol_K": -153.0, "parting": ["Rh–O 2.08 Å, order 0.39; summed over that group's 2 donor atoms, 0.70", "Si–Si 3.05 Å, order 0.10"], "forming": ["Rh–Si 2.33 Å, order 0.90", "Si–O 2.99 Å, order 0.00"], "other_bonds_between_the_two": ["Rh–Si 2.35 Å, order 0.87"], "charge_on_the_first_reactants_atoms_e": 0.1}]}], "rates": {"°C": [100, 200, 300, 400], "log10_rate_constant_cm3_per_molecule_and_s": {"ωB97M-V": [-25.9, -23.6, -22.0, -21.0], "PW6B95-D3(BJ)": [-26.3, -23.9, -22.3, -21.2], "PBE0-D3(BJ)": [-28.1, -25.3, -23.4, -22.1], "r²SCAN-D4": [-28.4, -25.5, -23.6, -22.3], "range": [2.5, 1.9, 1.6, 1.3]}, "ωB97M-V_log10_chance_per_collision": [-16.4, -14.1, -12.6, -11.6], "ωB97M-V_limited_at_300_°C_by": "a saddle", "ωB97M-V_tunnelling_factor_at_the_highest_saddle": [1.0, 1.0, 1.0, 1.0]}, "run_times": ["search over shapes, conformers and spins, with the learned potential OrbMol-v2, 4 runs (8 to 19 atoms): 16 to 90 s each on 4 vCPUs (AMD EPYC, Intel Xeon).", "ωB97X-D3(BJ) relaxations and vibrations, and single points in four functionals, in PySCF (19 atoms): 2,607 s on 32 vCPUs (Intel Xeon).", "ωB97X-D3(BJ) relaxations and vibrations, and single points in four functionals, in PySCF (8 atoms): 60 s on 4 vCPUs (AMD EPYC).", "ωB97X-D3(BJ) relaxations and vibrations, and single points in four functionals, in PySCF (9 atoms): 368 s on 8 vCPUs (AMD EPYC).", "ωB97X-D3(BJ) relaxations and vibrations, and single points in four functionals, in PySCF (18 atoms): 1,973 s on 16 vCPUs (AMD EPYC).", "search for a reaction's path, with the learned potential OrbMol-v2, 2 runs (27 atoms): 995 to 1,337 s each on 16 vCPUs (Intel Xeon).", "ωB97X-D3(BJ) saddle search and vibrations, and single points in four functionals, in PySCF, 3 runs (27 atoms): 12,285 to 20,171 s each on 32 vCPUs (AMD EPYC).", "ωB97X-D3(BJ) relaxation of a complex, its vibrations, and single points in four functionals, in PySCF, 2 runs (27 atoms): 8,721 to 9,359 s each on 32 vCPUs (AMD EPYC, Intel Xeon)."]}